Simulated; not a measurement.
{"series": "Local modes of As_Ga–C_As in zinc-blende GaAs, by charge", "what_changes": "the charge", "about": "These values are gathered from the members' own records, and the series may have further members that aren't given here. A pair of members is compared in the methods that have both. The methods disagree on it if two put it in opposite orders, each by more than any stated margin, and it's otherwise too close to tell if one is within that margin. Signs are counted likewise. A percentage is null where the mean size is within the margin. Agreement between methods doesn't show that they're right.", "quantities": [{"quantity": "the harmonic wavenumber of the highest local vibrational mode of the defect's light atoms and their neighbours, in cm⁻¹", "methods_and_checks": ["Plane-wave PAW DFT in VASP, by finite displacements, in cells of 64 to 224 sites. Each method relaxes the defect itself, on one fixed lattice. A mode counts as local only outside the host's phonon bands, so a defect with none may still vibrate faster than one whose mode lies in a gap between them. Another method's value is for the mode that is highest in r²SCAN, though it may not be that method's own highest. It's r²SCAN's value times their ratio, which may be from a smaller cell or fewer k-points. A small v is a vacancy. For modes of heavier atoms, r²SCAN passed a check against 45 measured lines in semiconductors, with none in an oxide. It found no mode for one. Its harmonic values of the rest were 2.0% off on average and 9% at worst, and its changes between defects in one host were 8% off, with the right sign in 269 of the 270 that were over 3%. HSE06 was about 2% off, and PBEsol and RPBE 3 to 4% too low."], "members": [{"member": "-1", "note": "In r²SCAN it lies 90% above the host's phonon bands. The light atom with the largest share is C (92%), which is nearest to Ga at 2.06 Å and Ga at 2.06 Å.", "r²SCAN": 543.0, "HSE06": 558.0, "PBEsol": 536.0, "RPBE": 542.0}, {"member": "0", "note": "In r²SCAN it lies 84% above the host's phonon bands. The light atom with the largest share is C (93%), which is nearest to As at 2.06 Å and Ga at 2.09 Å.", "r²SCAN": 525.0, "HSE06": 536.0, "PBEsol": 514.0, "RPBE": 527.0}, {"member": "+1", "note": "In r²SCAN it lies 81% above the host's phonon bands. The light atom with the largest share is C (94%), which is nearest to As at 2.02 Å and Ga at 2.12 Å.", "r²SCAN": 517.0, "HSE06": 529.0, "PBEsol": 511.0, "RPBE": 520.0}], "agreement": {"margin": 10.0, "all methods": {"on_each_member's_sign": {"agree": 3, "disagree": 0}, "on_each_pair's_order": {"agree": 2, "disagree": 0, "too_close_to_tell": 1}}, "HSE06 against r²SCAN": {"on_each_member's_sign": {"agree": 3, "disagree": 0}, "on_each_pair's_order": {"agree": 2, "disagree": 0, "too_close_to_tell": 1}, "mean_difference": 12.7, "mean_absolute_difference_as_percent_of_the_mean_size": 2.4, "mean_absolute_difference_in_changes_between_members_as_percent_of_their_mean_size": 15.4}, "PBEsol against r²SCAN": {"on_each_member's_sign": {"agree": 3, "disagree": 0}, "on_each_pair's_order": {"agree": 2, "disagree": 0, "too_close_to_tell": 1}, "mean_difference": -8.0, "mean_absolute_difference_as_percent_of_the_mean_size": 1.5, "mean_absolute_difference_in_changes_between_members_as_percent_of_their_mean_size": 19.2}, "RPBE against r²SCAN": {"on_each_member's_sign": {"agree": 3, "disagree": 0}, "on_each_pair's_order": {"agree": 2, "disagree": 0, "too_close_to_tell": 1}, "mean_difference": 1.33, "mean_absolute_difference_as_percent_of_the_mean_size": 0.4, "mean_absolute_difference_in_changes_between_members_as_percent_of_their_mean_size": 15.4}}}]}